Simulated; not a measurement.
{"subject": "Diffusion of the Ti vacancy along the Σ5 (210)[001] symmetric tilt boundary of TiN (rock salt)", "series": ["Vacancies, alone or with a guest, diffusing along the Σ5 (210)[001] symmetric tilt boundary of TiN (rock salt), in which the moving element changes", "Diffusion of the Ti vacancy along grain boundaries of TiN (rock salt), in which the boundary changes"], "method": "Plane-wave PAW r²SCAN, at a cutoff of 510 eV, with no spin–orbit coupling, zero-point energy, tunnelling or entropy. The periodic cell has 208 sites and one defect, 8.5 Å from its images. Its size is fixed, as are the atoms at its second boundary, 13.3 Å away. The perfect crystal's cell has 128 sites, and meshes that are about as dense. A learned potential proposed the defect's forms and the hops between them, some of several atoms at once, within about 4.5 Å of the boundary. An optimiser of ours then relaxed on r²SCAN's forces the forms that might be lowest, and the forms and saddles of the lowest routes, aiming at 0.03 eV/Å, on 5 k-points and with a Gaussian smearing of 0.25 eV. Those runs had no spin. Hops in which atoms pass from site to site in a ring round the cell were left out. Each relaxed hop was traced from end to end, in steps that move no atom by more than about 1 Å, so a short one may have no points but its ends and its top. No frequencies were calculated. Each energy is a single point on 28 k-points, with a search for lower electronic states, extrapolated from a smearing of 0.15 eV. There the program solves a few k-points and interpolates to the rest, and the search's trials take a coarser mesh. The other methods are such single points on r²SCAN's deciding structures, on 28 k-points, scaled to their own volume of TiN: PBEsol (480 eV, lengths × 0.9931) and RPBE (480 eV, lengths × 1.01). Lengths, charges and moments are r²SCAN's. A route is a chain of hops that carries the defect on without end, at least partly along the named direction, and its migration barrier is its highest point over that defect's lowest form. Of the host's atoms only Ti was sent from site to site, so forms and routes with antisites weren't sought, though any that turned up count. They could raise or lower the barrier. The clean boundary has the crystal's composition, and a strongly bound defect may mean that a real one doesn't. Each migration barrier counts from the lowest state in its own cell, so where the boundary binds the mover it can have a higher one than the crystal and still carry more.", "known_errors": "In random cases without a gap, a second search, twice as hard and on another potential, changed the easiest direction's value by 0.03 eV on average (2% of the mean value), and by over 0.1 eV in 4 of 32, and the other direction's by 0.02 eV on average (1% of the mean value), and by over 0.1 eV in 3 of 32. In tests, mostly of metals' grain boundaries, a new search in a cell of about twice the area changed the easiest direction's value by 0.15 eV on average (8% of the mean value), and by over 0.1 eV in 7 of 12, and the other direction's by 0.13 eV on average (6% of the mean value), and by over 0.1 eV in 3 of 11. One ordered boundary or interface at 0 K isn't a real one, which is more disordered and has many routes.", "lab_check": "Too few measurements could be compared to pass or fail our migration barriers in conducting compounds. The mean error of r²SCAN was 1.56 eV for 3 loosely measured activation energies of guests in films of TiN (205% of their size, with all of ours too high). Such measurements disagree widely, and a film may have open gaps between its grains.", "clean_boundary": {"method": "r²SCAN", "crystal": "rock salt", "sigma": 5, "disorientation_deg": 36.87, "energy_J_m2": 1.81, "excess_volume_A": 0.96, "work_of_separation_J_m2": 2.73, "roomiest_hole_radius_A": 2.38, "roomiest_hole_radius_in_the_bulk_A": 1.83, "repeat_in_coincidence_cells": 1, "found_by": "A search of 659 trials on interatomic potentials, ranked by the learned PET-MAD, varied the grains' slide, the boundary's number of atoms and its repeat, at the crystal's composition. r²SCAN relaxed the lowest candidates, and this is the lowest of those that ended soundly, or the simplest that ties with it."}, "in_the_perfect_crystal": [{"defect": "the Ti vacancy", "searched": {"PET-MAD": {"starts": 5, "forms": 1, "paths": 2}, "r²SCAN": {"forms": 1, "paths": 1, "further_tops_looked_at": 1}}, "forms": [{"form": "A", "emptiest_Ti_site_before_it_was_emptied": {"neighbours_A": {"N": [2.12, 2.12, 2.12, 2.12, 2.12, 2.12]}, "next_atom_beyond_those_A": 2.99, "Voronoi_volume_A3": 9.5}, "nearest_atom_to_that_site_now_A": 2.18, "over_the_lowest_form_eV": {"r²SCAN": 0.0}}], "main_hops": [{"hop": 1, "between_forms": ["A", "A"], "atoms_that_move_A": [["Ti", 2.84]], "Ti_at_the_top": {"neighbours_A": {"N": [1.86, 1.86, 2.13, 2.13]}, "next_atom_beyond_those_A": 2.47, "Voronoi_volume_A3": 10.8, "Bader_charge_e": 1.8}, "top_over_its_two_ends_eV": {"r²SCAN": [3.87, 3.87]}, "top_over_the_lowest_form_eV": {"r²SCAN": 3.87}}], "lowest_route_in_any_direction": {"hops_in_a_repeat": 1, "repeat_A": 3.0, "highest_hop": 1, "migration_barrier_eV": {"r²SCAN": 3.87, "PBEsol": 4.01, "RPBE": 3.53}}}], "at_the_boundary": [{"defect": "the Ti vacancy", "searched": {"PET-MAD": {"starts": 20, "forms": 11, "paths": 54}, "r²SCAN": {"forms": 8, "paths": 6, "further_tops_looked_at": 2}}, "forms": [{"form": "A", "emptiest_Ti_site_before_it_was_emptied": {"height_A": 2.05, "neighbours_A": {"N": [1.96, 2.07, 2.09, 2.12, 2.12]}, "next_atom_beyond_those_A": 2.89, "Voronoi_volume_A3": 11.9}, "nearest_atom_to_that_site_now_A": 2.04, "over_the_lowest_form_eV": {"r²SCAN": 0.0}}, {"form": "B", "emptiest_Ti_site_before_it_was_emptied": {"height_A": 4.75, "neighbours_A": {"N": [2.1, 2.12, 2.12, 2.12, 2.15, 2.17]}, "next_atom_beyond_those_A": 2.89, "Voronoi_volume_A3": 9.6}, "nearest_atom_to_that_site_now_A": 2.14, "over_the_lowest_form_eV": {"r²SCAN": 0.08}}, {"form": "C", "emptiest_Ti_site_before_it_was_emptied": {"height_A": 3.82, "neighbours_A": {"N": [2.11, 2.12, 2.12, 2.12, 2.12, 2.17]}, "next_atom_beyond_those_A": 2.91, "Voronoi_volume_A3": 9.6}, "nearest_atom_to_that_site_now_A": 2.14, "over_the_lowest_form_eV": {"r²SCAN": 0.12}}, {"form": "D", "emptiest_Ti_site_before_it_was_emptied": {"height_A": 2.77, "neighbours_A": {"N": [2.01, 2.1, 2.12, 2.12, 2.14, 2.22]}, "next_atom_beyond_those_A": 2.9, "Voronoi_volume_A3": 9.5}, "nearest_atom_to_that_site_now_A": 2.11, "over_the_lowest_form_eV": {"r²SCAN": 0.7}}, {"form": "E", "emptiest_Ti_site_before_it_was_emptied": {"height_A": 1.01, "neighbours_A": {"N": [1.94, 2.0, 2.1, 2.12, 2.12]}, "next_atom_beyond_those_A": 2.9, "Voronoi_volume_A3": 11.3}, "nearest_atom_to_that_site_now_A": 2.04, "over_the_lowest_form_eV": {"r²SCAN": 1.0}}, {"form": "F", "emptiest_Ti_site_before_it_was_emptied": {"height_A": 1.01, "neighbours_A": {"N": [1.94, 2.0, 2.1, 2.12, 2.12]}, "next_atom_beyond_those_A": 2.9, "Voronoi_volume_A3": 11.3}, "nearest_atom_to_that_site_now_A": 1.72, "host_atoms_well_off_their_sites": 1, "over_the_lowest_form_eV": {"r²SCAN": 3.06}}, {"form": "G", "emptiest_Ti_site_before_it_was_emptied": {"height_A": 2.05, "neighbours_A": {"N": [1.96, 2.07, 2.09, 2.12, 2.12]}, "next_atom_beyond_those_A": 2.89, "Voronoi_volume_A3": 11.9}, "nearest_atom_to_that_site_now_A": 2.06, "host_atoms_well_off_their_sites": 1, "over_the_lowest_form_eV": {"r²SCAN": 3.1}}, {"form": "H", "emptiest_Ti_site_before_it_was_emptied": {"height_A": 2.77, "neighbours_A": {"N": [2.01, 2.1, 2.12, 2.12, 2.14, 2.22]}, "next_atom_beyond_those_A": 2.9, "Voronoi_volume_A3": 9.5}, "nearest_atom_to_that_site_now_A": 1.98, "host_atoms_well_off_their_sites": 1, "over_the_lowest_form_eV": {"r²SCAN": 3.97}}], "main_hops": [{"hop": 1, "between_forms": ["E", "A"], "atoms_that_move_A": [["Ti", 3.1]], "Ti_at_the_top": {"height_A": 1.08, "neighbours_A": {"N": [2.02, 2.03]}, "next_atom_beyond_those_A": 2.47, "Voronoi_volume_A3": 14.8, "Bader_charge_e": 1.7}, "top_over_its_two_ends_eV": {"r²SCAN": [1.75, 2.75]}, "top_over_the_lowest_form_eV": {"r²SCAN": 2.75}}, {"hop": 2, "between_forms": ["G", "E"], "atoms_that_move_A": [["Ti", 2.12]], "Ti_at_the_top": {"height_A": 0.06, "neighbours_A": {"N": [1.9, 2.0]}, "next_atom_beyond_those_A": 2.46, "Voronoi_volume_A3": 15.0, "Bader_charge_e": 1.56, "moment_muB": 0.68}, "top_over_its_two_ends_eV": {"r²SCAN": [0.02, 2.12]}, "top_over_the_lowest_form_eV": {"r²SCAN": 3.12}}, {"hop": 3, "between_forms": ["A", "G"], "atoms_that_move_A": [["Ti", 1.73]], "Ti_at_the_top": {"height_A": 0.18, "neighbours_A": {"N": [1.88, 1.98, 2.03]}, "next_atom_beyond_those_A": 2.55, "Voronoi_volume_A3": 14.7, "Bader_charge_e": 1.72, "moment_muB": 0.3}, "top_over_its_two_ends_eV": {"r²SCAN": [3.14, 0.04]}, "top_over_the_lowest_form_eV": {"r²SCAN": 3.14}}, {"hop": 4, "between_forms": ["A", "E"], "atoms_that_move_A": [["Ti", 2.71]], "Ti_at_the_top": {"height_A": 0.75, "neighbours_A": {"N": [1.82, 1.96]}, "next_atom_beyond_those_A": 2.69, "Voronoi_volume_A3": 15.1, "Bader_charge_e": 1.53, "moment_muB": 0.64}, "top_over_its_two_ends_eV": {"r²SCAN": [3.18, 2.18]}, "top_over_the_lowest_form_eV": {"r²SCAN": 3.18}}], "lowest_route_along_[001]": {"hops_in_a_repeat": 2, "repeat_A": {"[001]": 2.12, "[1-20]": 4.73}, "highest_hop": 4, "migration_barrier_eV": {"r²SCAN": 3.18, "PBEsol": 3.29, "RPBE": 3.08}}, "lowest_route_along_[1-20]": {"hops_in_a_repeat": 6, "repeat_A": {"[001]": 0.0, "[1-20]": 9.46}, "highest_hop": 3, "migration_barrier_eV": {"r²SCAN": 3.14, "PBEsol": 3.16, "RPBE": 2.99}}}], "result": {"in the perfect crystal": {"migration_barrier_eV": {"r²SCAN": 3.87, "PBEsol": 4.01, "RPBE": 3.53}}, "along [001]": {"migration_barrier_eV": {"r²SCAN": 3.18, "PBEsol": 3.29, "RPBE": 3.08}}, "along [1-20]": {"migration_barrier_eV": {"r²SCAN": 3.14, "PBEsol": 3.16, "RPBE": 2.99}}, "segregation_energy_eV_negative_if_bound": {"r²SCAN": -0.28, "PBEsol": -0.31, "RPBE": -0.31}, "easiest_top_over_the_lowest_state_in_the_perfect_crystal_eV": {"r²SCAN": 2.86, "PBEsol": 2.85, "RPBE": 2.69}, "easiest_direction_less_the_perfect_crystal_eV": {"r²SCAN": -0.73, "PBEsol": -0.86, "RPBE": -0.54}, "agreement": "The methods agree on the sign. In r²SCAN, PBEsol and RPBE the migration barrier is lower along the boundary. They span 0.32 eV, or 37% of the largest.", "with_the_segregation_energy_counted": {"about": "That difference plus the segregation energy is the change in the activation energy of the flux that this defect carries, while it's dilute and in equilibrium with the perfect crystal. A strongly bound one soon fills its sites, and then gains less. Another defect may carry more.", "easiest_direction_less_the_perfect_crystal_eV": {"r²SCAN": -1.01, "PBEsol": -1.16, "RPBE": -0.85}, "agreement": "The methods agree on the sign. In r²SCAN, PBEsol and RPBE that flux has a lower activation energy along the boundary. They span 0.31 eV, or 27% of the largest."}, "log10_rates": {"about": "The common logarithm of (kT/h) exp(−E/kT), per second, with that migration barrier as E. The prefactor is assumed, and entropies and correlation are left out, so it may be off by a few powers of ten. It's for a defect that is already there.", "at_100_C": {"easiest direction": {"r²SCAN": -29.5, "PBEsol": -29.8, "RPBE": -27.5, "spread": 2.3}, "perfect crystal": {"r²SCAN": -39.4, "PBEsol": -41.3, "RPBE": -34.8, "spread": 6.5}}, "at_400_C": {"easiest direction": {"r²SCAN": -10.4, "PBEsol": -10.5, "RPBE": -9.2, "spread": 1.3}, "perfect crystal": {"r²SCAN": -15.8, "PBEsol": -16.9, "RPBE": -13.3, "spread": 3.6}}}}, "structures": {"of": "the Ti vacancy, at the boundary, relaxed in r²SCAN", "cell_A": [[8.4644, 0.0, 0.0], [0.0, 9.4634, 0.0], [0.0, 0.0, 26.5286]], "boundary_at_z_A": 13.26, "symbols": "N N N N N N N N N N N N N N N N Ti Ti Ti Ti Ti Ti Ti Ti N N N N N N N N N N N N N N N N N N N N N N N N N N N N N N N N N N N N N N N N N N N N N N N N N N N N N N N N N N N N N N N N N N N N N N N N N N N N N N N N N N N N N N N N Ti Ti Ti Ti Ti Ti Ti Ti Ti Ti Ti Ti Ti Ti Ti Ti Ti Ti Ti Ti Ti Ti Ti Ti Ti Ti Ti Ti Ti Ti Ti Ti Ti Ti Ti Ti Ti Ti Ti Ti Ti Ti Ti Ti Ti Ti Ti Ti Ti Ti Ti Ti Ti Ti Ti Ti Ti Ti Ti Ti Ti Ti Ti Ti Ti Ti Ti Ti Ti Ti Ti Ti Ti Ti Ti Ti Ti Ti Ti Ti Ti Ti Ti Ti Ti Ti Ti Ti Ti Ti Ti Ti Ti Ti Ti", "lowest_form_A": [[0.0, 4.19, 0.98], [2.12, 2.37, 1.88], [0.0, 2.37, 24.65], [2.12, 4.19, 25.55], [4.23, 4.19, 0.98], [6.35, 2.37, 1.88], [4.23, 2.37, 24.65], [6.35, 4.19, 25.55], [2.12, 8.93, 0.98], [4.23, 7.1, 1.88], [2.12, 7.1, 24.65], [4.23, 8.93, 25.55], [6.35, 8.93, 0.98], [8.46, 7.1, 1.88], [6.35, 7.1, 24.65], [8.46, 8.93, 25.55], [2.12, 4.11, 1.01], [0.0, 4.11, 25.52], [6.35, 4.11, 1.01], [4.23, 4.11, 25.52], [4.23, 8.84, 1.01], [2.12, 8.84, 25.52], [8.46, 8.84, 1.01], [6.35, 8.84, 25.52], [0.0, 0.47, 2.81], [-0.0, 3.32, 3.79], [2.12, 1.42, 4.74], [2.11, 4.26, 5.73], [-0.0, 2.36, 6.64], [2.12, 0.47, 7.56], [2.11, 3.31, 8.55], [-0.0, 1.36, 9.41], [-0.0, 4.3, 10.44], [2.19, 2.34, 11.35], [-0.0, 0.42, 12.33], [2.12, 0.57, 14.24], [-0.0, 2.37, 15.14], [2.11, 4.27, 16.06], [2.12, 1.41, 17.05], [-0.0, 3.32, 17.99], [-0.0, 0.48, 18.98], [2.12, 2.37, 19.89], [0.0, 4.27, 20.8], [-0.0, 1.43, 21.8], [2.12, 3.33, 22.74], [2.12, 0.47, 23.72], [4.23, 0.47, 2.81], [4.23, 3.32, 3.79], [6.35, 1.42, 4.74], [6.35, 4.26, 5.73], [4.23, 2.36, 6.64], [6.35, 0.47, 7.56], [6.35, 3.3, 8.55], [4.23, 1.4, 9.48], [4.23, 4.24, 10.47], [6.27, 2.34, 11.35], [4.23, 0.56, 12.27], [6.34, 0.57, 14.24], [4.23, 2.36, 15.14], [6.35, 4.27, 16.06], [6.35, 1.41, 17.05], [4.23, 3.31, 17.99], [4.23, 0.48, 18.98], [6.35, 2.37, 19.89], [4.23, 4.27, 20.8], [4.23, 1.43, 21.8], [6.35, 3.33, 22.74], [6.35, 0.47, 23.72], [2.12, 5.2, 2.81], [2.12, 8.05, 3.79], [4.23, 6.15, 4.74], [4.23, 8.99, 5.72], [2.11, 7.09, 6.64], [4.23, 5.2, 7.56], [4.23, 8.04, 8.54], [2.11, 6.14, 9.48], [2.11, 9.0, 10.47], [4.23, 7.09, 11.38], [2.11, 5.27, 12.27], [4.23, 5.27, 14.24], [2.11, 7.1, 15.13], [4.23, 9.0, 16.06], [4.23, 6.14, 17.04], [2.12, 8.05, 17.98], [2.12, 5.21, 18.98], [4.23, 7.1, 19.89], [2.12, 9.0, 20.81], [2.12, 6.16, 21.8], [4.23, 8.06, 22.74], [4.23, 5.21, 23.72], [6.35, 5.2, 2.81], [6.35, 8.05, 3.78], [8.46, 6.15, 4.72], [8.46, 8.98, 5.69], [6.35, 7.09, 6.64], [8.46, 5.18, 7.56], [8.46, 8.05, 8.52], [6.35, 6.14, 9.48], [6.35, 9.0, 10.47], [8.46, 7.08, 11.36], [6.35, 5.27, 12.27], [8.46, 5.28, 14.23], [6.35, 7.1, 15.13], [8.46, 9.0, 16.06], [8.46, 6.15, 17.04], [6.35, 8.05, 17.98], [6.35, 5.21, 18.98], [8.46, 7.1, 19.89], [6.35, 9.0, 20.81], [6.35, 6.16, 21.8], [8.46, 8.06, 22.74], [8.46, 5.21, 23.72], [0.0, 2.42, 2.05], [2.12, 0.56, 2.76], [2.12, 3.34, 3.82], [0.0, 1.38, 4.73], [0.0, 4.24, 5.68], [2.11, 2.36, 6.65], [0.0, 0.44, 7.54], [-0.0, 3.31, 8.62], [2.02, 1.4, 9.46], [2.07, 4.12, 10.52], [2.05, 0.66, 12.23], [-0.0, 0.63, 14.27], [2.11, 2.32, 15.31], [-0.0, 4.17, 16.02], [-0.0, 1.4, 17.08], [2.12, 3.35, 18.0], [2.12, 0.49, 18.92], [-0.0, 2.37, 19.89], [2.12, 4.25, 20.86], [2.12, 1.39, 21.78], [0.0, 3.35, 22.71], [-0.0, 0.57, 23.76], [2.12, 2.42, 24.48], [4.23, 2.42, 2.05], [6.35, 0.56, 2.76], [6.35, 3.34, 3.82], [4.23, 1.38, 4.75], [4.23, 4.24, 5.68], [6.35, 2.36, 6.65], [4.23, 0.48, 7.59], [4.23, 3.33, 8.54], [6.44, 1.4, 9.46], [6.39, 4.12, 10.52], [4.23, 2.29, 11.2], [6.41, 0.66, 12.23], [4.23, 0.63, 14.26], [6.35, 2.32, 15.31], [4.23, 4.18, 16.03], [4.23, 1.39, 17.08], [6.35, 3.35, 18.0], [6.35, 0.49, 18.92], [4.23, 2.37, 19.89], [6.35, 4.25, 20.86], [6.35, 1.39, 21.78], [4.23, 3.35, 22.71], [4.23, 0.57, 23.75], [6.35, 2.42, 24.48], [2.12, 7.15, 2.04], [4.23, 5.3, 2.78], [4.23, 8.08, 3.82], [2.12, 6.11, 4.74], [2.12, 8.98, 5.67], [4.23, 7.09, 6.64], [2.1, 5.22, 7.62], [2.11, 8.08, 8.53], [4.23, 6.11, 9.45], [4.23, 8.9, 10.5], [2.11, 7.04, 11.21], [4.23, 5.36, 12.24], [2.1, 5.36, 14.27], [4.23, 7.05, 15.3], [2.12, 8.91, 16.02], [2.12, 6.13, 17.08], [4.23, 8.08, 18.0], [4.23, 5.22, 18.92], [2.12, 7.1, 19.89], [4.23, 8.98, 20.86], [4.23, 6.12, 21.78], [2.12, 8.08, 22.71], [2.12, 5.3, 23.75], [4.23, 7.15, 24.48], [6.34, 7.15, 2.04], [8.46, 5.29, 2.77], [8.46, 8.07, 3.83], [6.34, 6.11, 4.74], [6.34, 8.98, 5.67], [8.46, 7.08, 6.62], [6.36, 5.22, 7.62], [6.35, 8.08, 8.53], [8.46, 6.16, 9.41], [8.46, 9.01, 10.53], [6.35, 7.04, 11.21], [8.46, 5.32, 12.2], [6.36, 5.36, 14.27], [8.46, 7.05, 15.3], [6.35, 8.91, 16.02], [6.35, 6.13, 17.08], [8.46, 8.09, 18.0], [8.46, 5.22, 18.92], [6.35, 7.1, 19.89], [8.46, 8.98, 20.86], [8.46, 6.12, 21.78], [6.35, 8.08, 22.71], [6.35, 5.3, 23.75], [8.46, 7.15, 24.48]], "top_of_the_easiest_route_A": [[0.0, 4.19, 0.98], [2.12, 2.37, 1.88], [0.0, 2.37, 24.65], [2.12, 4.19, 25.55], [4.23, 4.19, 0.98], [6.35, 2.37, 1.88], [4.23, 2.37, 24.65], [6.35, 4.19, 25.55], [2.12, 8.93, 0.98], [4.23, 7.1, 1.88], [2.12, 7.1, 24.65], [4.23, 8.93, 25.55], [6.35, 8.93, 0.98], [8.46, 7.1, 1.88], [6.35, 7.1, 24.65], [8.46, 8.93, 25.55], [2.12, 4.11, 1.01], [0.0, 4.11, 25.52], [6.35, 4.11, 1.01], [4.23, 4.11, 25.52], [4.23, 8.84, 1.01], [2.12, 8.84, 25.52], [8.46, 8.84, 1.01], [6.35, 8.84, 25.52], [-0.0, 0.46, 2.8], [-0.0, 3.3, 3.79], [2.11, 1.4, 4.73], [2.11, 4.22, 5.73], [-0.0, 2.32, 6.64], [2.11, 0.43, 7.55], [2.1, 3.25, 8.57], [-0.0, 1.3, 9.41], [-0.01, 4.24, 10.45], [2.13, 2.23, 11.43], [0.0, 0.33, 12.26], [2.08, 0.87, 14.14], [0.01, 2.47, 15.24], [2.12, 4.35, 16.1], [2.11, 1.47, 17.08], [0.0, 3.37, 18.0], [0.0, 0.52, 18.97], [2.12, 2.41, 19.9], [0.0, 4.3, 20.81], [0.0, 1.45, 21.8], [2.12, 3.35, 22.74], [2.12, 0.49, 23.72], [4.23, 0.46, 2.81], [4.23, 3.3, 3.79], [6.35, 1.4, 4.73], [6.35, 4.22, 5.73], [4.23, 2.32, 6.64], [6.34, 0.43, 7.56], [6.35, 3.25, 8.56], [4.23, 1.35, 9.48], [4.22, 4.18, 10.49], [6.28, 2.28, 11.38], [4.26, 0.45, 12.29], [6.3, 0.7, 14.24], [4.25, 2.46, 15.17], [6.36, 4.34, 16.07], [6.36, 1.47, 17.04], [4.24, 3.37, 18.0], [4.23, 0.52, 18.98], [6.35, 2.41, 19.89], [4.23, 4.3, 20.81], [4.23, 1.45, 21.8], [6.35, 3.34, 22.74], [6.35, 0.49, 23.72], [2.12, 5.19, 2.81], [2.12, 8.03, 3.78], [4.23, 6.12, 4.73], [4.23, 8.96, 5.72], [2.11, 7.05, 6.62], [4.23, 5.14, 7.55], [4.23, 7.98, 8.52], [2.11, 6.08, 9.46], [2.12, 8.9, 10.4], [4.23, 7.03, 11.36], [2.11, 5.23, 12.28], [4.23, 5.35, 14.25], [2.1, 7.18, 15.12], [4.22, 9.08, 16.03], [4.23, 6.22, 17.04], [2.11, 8.11, 17.98], [2.12, 5.26, 18.98], [4.23, 7.15, 19.89], [2.12, 9.03, 20.81], [2.12, 6.19, 21.79], [4.23, 8.08, 22.74], [4.23, 5.22, 23.72], [6.35, 5.19, 2.81], [6.34, 8.03, 3.78], [8.46, 6.12, 4.72], [8.46, 8.94, 5.69], [6.35, 7.05, 6.63], [8.46, 5.13, 7.56], [8.46, 8.0, 8.5], [6.35, 6.09, 9.47], [6.36, 8.94, 10.46], [8.46, 7.02, 11.34], [6.34, 5.23, 12.28], [8.46, 5.36, 14.24], [6.35, 7.18, 15.13], [8.46, 9.04, 16.12], [8.46, 6.22, 17.05], [6.35, 8.1, 17.99], [6.35, 5.26, 18.98], [8.46, 7.13, 19.92], [6.35, 9.03, 20.81], [6.35, 6.18, 21.8], [8.46, 8.08, 22.74], [8.46, 5.22, 23.72], [-0.0, 2.41, 2.04], [2.12, 0.56, 2.76], [2.12, 3.32, 3.82], [-0.0, 1.36, 4.73], [-0.0, 4.21, 5.68], [2.11, 2.32, 6.65], [-0.0, 0.4, 7.54], [-0.0, 3.27, 8.63], [2.01, 1.33, 9.46], [2.07, 4.02, 10.56], [2.19, 0.46, 12.18], [0.38, 1.74, 13.44], [2.17, 2.43, 15.38], [0.0, 4.31, 16.05], [-0.0, 1.41, 17.04], [2.11, 3.4, 18.04], [2.12, 0.54, 18.93], [-0.0, 2.41, 19.9], [2.12, 4.28, 20.86], [2.12, 1.42, 21.78], [0.0, 3.36, 22.71], [0.0, 0.57, 23.76], [2.12, 2.43, 24.48], [4.23, 2.41, 2.04], [6.35, 0.56, 2.76], [6.35, 3.32, 3.82], [4.23, 1.36, 4.74], [4.23, 4.2, 5.69], [6.35, 2.32, 6.66], [4.23, 0.45, 7.6], [4.22, 3.28, 8.56], [6.44, 1.34, 9.47], [6.37, 4.05, 10.53], [4.22, 2.23, 11.22], [6.36, 0.58, 12.26], [4.21, 0.73, 14.27], [6.35, 2.38, 15.3], [4.25, 4.28, 16.06], [4.24, 1.45, 17.08], [6.37, 3.4, 18.0], [6.34, 0.54, 18.92], [4.24, 2.41, 19.89], [6.35, 4.28, 20.86], [6.35, 1.41, 21.78], [4.23, 3.36, 22.71], [4.23, 0.57, 23.76], [6.35, 2.43, 24.48], [2.12, 7.14, 2.04], [4.23, 5.29, 2.77], [4.23, 8.06, 3.82], [2.12, 6.08, 4.74], [2.12, 8.94, 5.67], [4.23, 7.06, 6.63], [2.1, 5.16, 7.61], [2.11, 8.03, 8.51], [4.22, 6.04, 9.44], [4.25, 8.84, 10.46], [2.11, 6.97, 11.19], [4.23, 5.32, 12.25], [2.09, 5.41, 14.27], [4.22, 7.13, 15.29], [2.06, 9.0, 16.06], [2.12, 6.2, 17.07], [4.24, 8.14, 17.97], [4.24, 5.28, 18.92], [2.12, 7.15, 19.9], [4.23, 9.01, 20.86], [4.23, 6.14, 21.79], [2.12, 8.1, 22.71], [2.12, 5.31, 23.75], [4.23, 7.16, 24.48], [6.34, 7.14, 2.04], [8.46, 5.29, 2.77], [8.46, 8.06, 3.82], [6.34, 6.08, 4.74], [6.34, 8.95, 5.67], [8.46, 7.04, 6.61], [6.36, 5.17, 7.61], [6.35, 8.03, 8.51], [8.46, 6.1, 9.4], [8.45, 8.93, 10.53], [6.35, 6.98, 11.2], [8.45, 5.29, 12.21], [6.37, 5.42, 14.28], [8.47, 7.17, 15.31], [6.39, 9.02, 15.99], [6.34, 6.2, 17.08], [8.46, 8.1, 18.04], [8.46, 5.28, 18.93], [6.35, 7.15, 19.9], [8.46, 9.01, 20.86], [8.46, 6.15, 21.78], [6.35, 8.1, 22.71], [6.35, 5.31, 23.75], [8.46, 7.16, 24.48]]}, "run_times": ["search for forms and paths on the learned potential PET-MAD (207 atoms): 1,060 s on 16 vCPUs (AMD EPYC).", "r²SCAN relaxations of forms, paths and saddles in the DFT code, 9 runs (207 atoms): 27 to 107 s each on one H100.", "force constants on the learned potential PET-MAD, from which DFT's optimiser starts, 7 runs (207 atoms): 51 to 164 s each on 8 vCPUs (AMD EPYC, Intel Xeon).", "search for forms and paths on the learned potential PET-MAD, 7 runs (127 to 207 atoms): 2 to 179 s each on 8 vCPUs (AMD EPYC, Intel Xeon).", "r²SCAN single point, with a search for lower electronic states, in the DFT code, 12 runs (207 atoms): 52 to 92 s each on one H100.", "PBEsol stresses of the perfect crystal, for its lattice, in the DFT code (2 atoms): 5 s on 16 vCPUs (AMD EPYC).", "PBEsol single point, with a search for lower electronic states, in the DFT code, 4 runs (207 atoms): 35 to 46 s each on one H100.", "RPBE stresses of the perfect crystal, for its lattice, in the DFT code (2 atoms): 5 s on 16 vCPUs (AMD EPYC).", "RPBE single point, with a search for lower electronic states, in the DFT code, 4 runs (207 atoms): 31 to 48 s each on one H100.", "r²SCAN single point, with a search for lower electronic states, in the DFT code, 4 runs (127 to 208 atoms): 272 to 851 s each on 16 vCPUs (AMD EPYC).", "PBEsol single point, with a search for lower electronic states, in the DFT code, 2 runs (128 to 208 atoms): 151 to 520 s each on 16 vCPUs (AMD EPYC).", "RPBE single point, with a search for lower electronic states, in the DFT code, 2 runs (128 to 208 atoms): 141 to 496 s each on 16 vCPUs (AMD EPYC).", "r²SCAN relaxations of forms, paths and saddles in the DFT code, 2 runs (127 atoms): 527 to 565 s each on 8 vCPUs (AMD EPYC).", "PBEsol single point, with a search for lower electronic states, in the DFT code, 2 runs (127 atoms): 18 to 22 s each on one H200.", "RPBE single point, with a search for lower electronic states, in the DFT code, 2 runs (127 atoms): 20 to 22 s each on one H200."]}